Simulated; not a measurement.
{"formula": "Fr2Mg3F8", "space_group": "C2/m", "property": "effective masses", "method": {"name": "r²SCAN without spin–orbit coupling or phonons, as the bare bands' conductivity masses, averaged over each edge's carriers at 300 K", "program": "The DFT code and BoltzTraP2 26.3.1"}, "notes": ["A carrier's mass is the harmonic mean over directions.", "The distance to the next band is the least at one k-point, among the states within 0.1 eV of the edge.", "Spin–orbit coupling on its heavy atoms can change the masses markedly.", "Coordinates of k are in the reciprocal axes of the conventional cell.", "The remaining notes are on the crystal's structure and ground state.", "Nearly all the compounds of Fr from which the hull is built are copies of like elements' compounds, so a missing competing phase is likelier than usual.", "The gap of a halide in r²SCAN is typically 25 to 35% too narrow, by our tests.", "With spin–orbit coupling a gap in r²SCAN is usually too narrow, so it needn't be nearer the real one than the gap without."], "caution": "Some of these results are doubtful; see the notes after them.", "structure": {"cell": {"a": 14.317, "b": 6.283, "c": 5.353, "beta": 108.61}, "sites": [["Fr", "4i", 0.2764, 0, 0.8102], ["Mg", "2a", 0, 0, 0], ["Mg", "4h", 0, 0.2574, 0.5], ["F", "4i", 0.0759, 0, 0.396], ["F", "4i", 0.4128, 0, 0.517], ["F", "8j", 0.0746, 0.2155, 0.8752]], "relaxed_in": "r²SCAN", "starting_structure": "a guess, made by putting other elements into another crystal's structure, with its cell estimated from like compounds, by learned potentials and a fit to DFT's volumes"}, "values": {"electron_mass_mₑ": 0.48, "electron_masses_by_direction_mₑ": {"along b": 0.39, "at 2° from c": 0.42, "at 2° from the normal to the bc plane": 0.78}, "electron_density_of_states_mass_mₑ": 0.5, "effective_density_of_conduction_states_at_300_K_per_cm3": 8.8e+18, "conduction_bottom_at": "Γ", "distance_to_the_next_conduction_band_eV": 1.33, "hole_mass_mₑ": 4.9, "hole_masses_by_direction_mₑ": {"at 5° from the normal to the bc plane": 3.2, "along b": 5.7, "at 5° from c": 8.1}, "hole_density_of_states_mass_mₑ": 6.6, "effective_density_of_valence_states_at_300_K_per_cm3": 4.3e+20, "valence_top_at": "near k = (0, 0.37, 0)", "distance_to_the_next_valence_band_eV": 0.04}, "ground_state": {"method": "r²SCAN", "program": "dft", "energy_above_hull_meV_per_atom": 48, "magnetic_order": "none"}, "notes_on_the_results": {"on_the_method": {"known_error": "We have no test on bands as narrow as its holes', whose masses depend strongly on the functional, and whose real carriers often hop as small polarons, while in our tests the electrons' masses of 12 semiconductors were 8% off HSE06's."}}, "run_times": {"this_property": ["r²SCAN single point with band energies, 5 runs (13 atoms, 48 k-points): from 15 s (bands at 70 k-points) to 33 s (bands at 300 k-points) on 16 vCPUs (Intel Xeon), summing to 2.0 min.", "r²SCAN single point with band energies (13 atoms, 48 k-points, bands at 1 k-point): 16 s on 4 vCPUs (Intel Xeon).", "BoltzTraP2, band interpolation and Boltzmann transport (13 atoms, 7 bands, 546 irreducible k-points): 6 s on 4 vCPUs (AMD EPYC).", "Together these used 34 vCPU-minutes."]}}